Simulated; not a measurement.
{"series": "Thermal ALD from Cu(acac)2 and Al(CH3)3 and then H2", "what_changes": "the film or its face", "about": "These values are gathered from the members' own records, and the series may have further members that aren't given here. A pair of members is compared in the methods that have both. The methods disagree on it if two put it in opposite orders, each by more than any stated margin, and it's otherwise too close to tell if one is within that margin. Signs are counted likewise. A percentage is null where the mean size is within the margin. Agreement between methods doesn't show that they're right.", "quantities": [{"quantity": "the lowest temperature at which the precursor by itself goes on depositing its metal, or a carbide, nitride, oxide or phosphide of it, in K", "methods_and_checks": ["Our own mean-field simulations of thermal ALD on one face of the film, every 25 °C from 50 to 650 °C, with rate constants from plane-wave DFT: rev-vdW-DF2's structures and vibrations, and each functional's single points. Doses are 10 Pa of the precursor for 2 s and 100 Pa of each co-reactant for 10 s. optB88-vdW is close kin to rev-vdW-DF2, and RPBE has no dispersion, which can give a molecule a false barrier to landing. The model has only the film's own surface and buries free carbon only where a quantity says so, so it can miss the decomposition that ends a real window. It assumes that by-products never return, so that an uphill cycle can run, that a dose of Si or B limits itself, and that just one layer of a compound film can react in a cycle, and mixes freely. It also assumes that H and a co-reactant's own species don't crowd the precursor's, though in DFT's layers they do. Many windows rest on that, so a note gives rev-vdW-DF2's value with shared crowding where it differs. Each cycle has its own list of steps, whose choice can change a carbon-bearing precursor's growth hundreds of times, and decide whether there is any. A full layer can jam, since a step's products need their whole size in it, which can give a false lack of growth. Growth can be very sensitive to those sizes: making one residue 7% smaller cut one cycle's a hundredfold, and giving fragments that differ only in H their own sizes, in place of one, moved some onsets by over 200 K, in several functionals alike. Growth counts as the film's where it's near its composition, the precursor doesn't go on depositing with its residues, and no one foreign solid stays favoured, with over one atom a nm² of its foreign elements on the face, through all the doses (in unlimited growth, the precursor's) of the last cycle, or of most of the last ones where they swing. One usually is after some dose, so a real film may be impure. Growth doesn't count as self-limited where a longer dose of the precursor, or of a co-reactant with Al or Zn, was found to raise the deposit steeply, to several layers. All four functionals put every checked deposition from a halide, a carbonyl or RuO4 too far uphill, by about half of its enthalpy's mean size, so a lack of growth, or etching, may be false even where they agree. This model missed our pass mark against published processes (70% of each outcome right, and temperatures within 50 K, better than guessing their median and 75% in order). So did an earlier version, whose cases guided its changes. It ran at its own doses, on flat faces, and is fitted to no case, but wasn't built blind to any. Growth counted, self-limited or not, at any temperature that the paper tried, unless one foreign solid stayed favoured. The figures are rev-vdW-DF2's. Its new cases are too few for a pass. Of 6 processes that grew the metal, it grew it in 3, but all of those are just old cases with one more dose. In 6 that grew an oxide or a nitride, it grew no metal, but nothing else either. For 7 precursors, its temperatures of decomposition were a mean 219 K from the published ones (42% of the absolute temperature; +162 K with its sign), or 120 K (23%; +40 K) if their carbon can become graphite, against 85 K for guessing their median. Many of the published ones are only upper bounds, and one is disputed. On the old cases, which are no test of the changes, it grew the metal in 19 of the 24 that did (RPBE in 4, and rev-vdW-DF2 in 2 if every adsorbate crowds every other), and wrongly in 3 of the 11 that didn't. It was off by 78 K (16%; +58 K) in 18 lowest reported temperatures of growth, against 47 K for guessing, and by 267 K (50%; +255 K) in 8 of decomposition, or 126 K (24%; +37 K) with graphite, against 86 K. Temperatures outside 50 to 650 °C count as those ends, and without graphite 9 of the 15 precursors didn't decompose below 650 °C. Most of the processes that grew the metal burn the ligands of Ru, Rh or Ir, and none confirms the model's growth from a chloride, or of a silicide or an aluminide. The model also missed our pass mark on published processes for Co, Cu, Ni, Pt, W and four nitrides, with no silicide or aluminide among them. They were listed beforehand, but the model was then changed after runs on closely related cycles, and a few weren't calculated. In rev-vdW-DF2 it grew the metal in 13 of 15 that did (7 if every adsorbate crowds every other, and 4 in RPBE), though two of those were only a Cu precursor's own decomposition. The count stayed at 13 until more of nitrogen's steps were added, which made it 14, but that came after these results had been seen, so the gain is no test. It grew the metal in just 2 of 12 more that had been set aside as poorer tests. It grew a conducting nitride in 2 of 10 that did, and only from 450 °C. Of 28 that gave an oxide, another nitride or nothing, it wrongly grew the conductor in 11 (4 with that crowding), and nothing in 14. With O₂ or O₃ as the only co-reactant, all 12 processes of Co, Cu, Ni and W really gave oxides, but it gave the metal in 7. It was off by a mean 122 K (23% of the absolute temperature; +89 K with its sign) in 11 lowest reported temperatures of growth, most of all on the nitrides, against 79 K for guessing their median. In 11 temperatures of decomposition, many only bounds and none on Cu or Ni, it was off by 264 K (51%; +264 K), or 135 K (26%; +84 K) with graphite, against 66 K. Those figures count as 650 °C the 2 that didn't grow below that, and the 7 that didn't decompose (1 with graphite)."], "members": [{"member": "η₂-CuAl(001)", "note": "No temperature can be given in rev-vdW-DF2, r²SCAN+rVV10 and optB88-vdW. Any metal from the precursor by itself grows at this compound face's rates, though it would soon cover the face, so such growth may be false. As the precursor lands, a ligand already lets go of much of its hold on the metal, so its binding includes that, and its first barriers aren't those of the whole molecule. Whether a search finds such a form is partly chance, and can make similar precursors' binding differ by over 2 eV. The precursor's carbon has no sink in the model's main runs, so any that stays shuts the face, and limits the growth by assumption. A lack of deposition by the precursor alone, or a window's upper end, is therefore no sign that it's stable. In the other limit, if its carbon can also become graphite with no barrier, which may be too easy, the precursor alone still stops up to 650 °C in rev-vdW-DF2. Other residues, or fragments that don't reach bare C, can still shut the face, so that is no sign of stability either. Near or below the simulated amounts of O*, DFT's layers rebuild the face or react, so their saturation is unsure, and a real face may go on reacting.", "RPBE": 923.0}, {"member": "θ-CuAl₂(001)", "note": "No temperature can be given in rev-vdW-DF2, r²SCAN+rVV10, optB88-vdW and RPBE. As the precursor lands, a ligand already lets go of much of its hold on the metal, so its binding includes that, and its first barriers aren't those of the whole molecule. Whether a search finds such a form is partly chance, and can make similar precursors' binding differ by over 2 eV. The precursor's carbon has no sink in the model's main runs, so any that stays shuts the face, and limits the growth by assumption. A lack of deposition by the precursor alone, or a window's upper end, is therefore no sign that it's stable. In the other limit, if its carbon can also become graphite with no barrier, which may be too easy, the precursor alone still stops up to 650 °C in rev-vdW-DF2. Other residues, or fragments that don't reach bare C, can still shut the face, so that is no sign of stability either. Near or below the simulated amounts of O*, DFT's layers rebuild the face or react, so their saturation is unsure, and a real face may go on reacting."}, {"member": "θ-CuAl₂(101)", "note": "No temperature can be given in r²SCAN+rVV10. With shared crowding, none. Any metal from the precursor by itself grows at this compound face's rates, though it would soon cover the face, so such growth may be false. As the precursor lands, a ligand already lets go of much of its hold on the metal, so its binding includes that, and its first barriers aren't those of the whole molecule. Whether a search finds such a form is partly chance, and can make similar precursors' binding differ by over 2 eV. The precursor's carbon has no sink in the model's main runs, so any that stays shuts the face, and limits the growth by assumption. A lack of deposition by the precursor alone, or a window's upper end, is therefore no sign that it's stable. In the other limit, if its carbon can also become graphite with no barrier, which may be too easy, the precursor alone still stops up to 650 °C in rev-vdW-DF2. Other residues, or fragments that don't reach bare C, can still shut the face, so that is no sign of stability either. Near or below the simulated amounts of Cu* and O*, DFT's layers rebuild the face or react, so their saturation is unsure, and a real face may go on reacting.", "rev-vdW-DF2": 873.0, "optB88-vdW": 898.0, "RPBE": 873.0}]}, {"quantity": "the lowest temperature at which one dose of the precursor by itself leaves a C atom a nm² in broken ligands, in K", "methods_and_checks": ["Our own mean-field simulations of thermal ALD on one face of the film, every 25 °C from 50 to 650 °C, with rate constants from plane-wave DFT: rev-vdW-DF2's structures and vibrations, and each functional's single points. Doses are 10 Pa of the precursor for 2 s and 100 Pa of each co-reactant for 10 s. optB88-vdW is close kin to rev-vdW-DF2, and RPBE has no dispersion, which can give a molecule a false barrier to landing. The model has only the film's own surface and buries free carbon only where a quantity says so, so it can miss the decomposition that ends a real window. It assumes that by-products never return, so that an uphill cycle can run, that a dose of Si or B limits itself, and that just one layer of a compound film can react in a cycle, and mixes freely. It also assumes that H and a co-reactant's own species don't crowd the precursor's, though in DFT's layers they do. Many windows rest on that, so a note gives rev-vdW-DF2's value with shared crowding where it differs. Each cycle has its own list of steps, whose choice can change a carbon-bearing precursor's growth hundreds of times, and decide whether there is any. A full layer can jam, since a step's products need their whole size in it, which can give a false lack of growth. Growth can be very sensitive to those sizes: making one residue 7% smaller cut one cycle's a hundredfold, and giving fragments that differ only in H their own sizes, in place of one, moved some onsets by over 200 K, in several functionals alike. Growth counts as the film's where it's near its composition, the precursor doesn't go on depositing with its residues, and no one foreign solid stays favoured, with over one atom a nm² of its foreign elements on the face, through all the doses (in unlimited growth, the precursor's) of the last cycle, or of most of the last ones where they swing. One usually is after some dose, so a real film may be impure. Growth doesn't count as self-limited where a longer dose of the precursor, or of a co-reactant with Al or Zn, was found to raise the deposit steeply, to several layers. All four functionals put every checked deposition from a halide, a carbonyl or RuO4 too far uphill, by about half of its enthalpy's mean size, so a lack of growth, or etching, may be false even where they agree. This model missed our pass mark against published processes (70% of each outcome right, and temperatures within 50 K, better than guessing their median and 75% in order). So did an earlier version, whose cases guided its changes. It ran at its own doses, on flat faces, and is fitted to no case, but wasn't built blind to any. Growth counted, self-limited or not, at any temperature that the paper tried, unless one foreign solid stayed favoured. The figures are rev-vdW-DF2's. Its new cases are too few for a pass. Of 6 processes that grew the metal, it grew it in 3, but all of those are just old cases with one more dose. In 6 that grew an oxide or a nitride, it grew no metal, but nothing else either. For 7 precursors, its temperatures of decomposition were a mean 219 K from the published ones (42% of the absolute temperature; +162 K with its sign), or 120 K (23%; +40 K) if their carbon can become graphite, against 85 K for guessing their median. Many of the published ones are only upper bounds, and one is disputed. On the old cases, which are no test of the changes, it grew the metal in 19 of the 24 that did (RPBE in 4, and rev-vdW-DF2 in 2 if every adsorbate crowds every other), and wrongly in 3 of the 11 that didn't. It was off by 78 K (16%; +58 K) in 18 lowest reported temperatures of growth, against 47 K for guessing, and by 267 K (50%; +255 K) in 8 of decomposition, or 126 K (24%; +37 K) with graphite, against 86 K. Temperatures outside 50 to 650 °C count as those ends, and without graphite 9 of the 15 precursors didn't decompose below 650 °C. Most of the processes that grew the metal burn the ligands of Ru, Rh or Ir, and none confirms the model's growth from a chloride, or of a silicide or an aluminide. The model also missed our pass mark on published processes for Co, Cu, Ni, Pt, W and four nitrides, with no silicide or aluminide among them. They were listed beforehand, but the model was then changed after runs on closely related cycles, and a few weren't calculated. In rev-vdW-DF2 it grew the metal in 13 of 15 that did (7 if every adsorbate crowds every other, and 4 in RPBE), though two of those were only a Cu precursor's own decomposition. The count stayed at 13 until more of nitrogen's steps were added, which made it 14, but that came after these results had been seen, so the gain is no test. It grew the metal in just 2 of 12 more that had been set aside as poorer tests. It grew a conducting nitride in 2 of 10 that did, and only from 450 °C. Of 28 that gave an oxide, another nitride or nothing, it wrongly grew the conductor in 11 (4 with that crowding), and nothing in 14. With O₂ or O₃ as the only co-reactant, all 12 processes of Co, Cu, Ni and W really gave oxides, but it gave the metal in 7. It was off by a mean 122 K (23% of the absolute temperature; +89 K with its sign) in 11 lowest reported temperatures of growth, most of all on the nitrides, against 79 K for guessing their median. In 11 temperatures of decomposition, many only bounds and none on Cu or Ni, it was off by 264 K (51%; +264 K), or 135 K (26%; +84 K) with graphite, against 66 K. Those figures count as 650 °C the 2 that didn't grow below that, and the 7 that didn't decompose (1 with graphite)."], "members": [{"member": "η₂-CuAl(001)", "note": "Perhaps lower in rev-vdW-DF2, r²SCAN+rVV10, optB88-vdW and RPBE. Any metal from the precursor by itself grows at this compound face's rates, though it would soon cover the face, so such growth may be false. As the precursor lands, a ligand already lets go of much of its hold on the metal, so its binding includes that, and its first barriers aren't those of the whole molecule. Whether a search finds such a form is partly chance, and can make similar precursors' binding differ by over 2 eV. The precursor's carbon has no sink in the model's main runs, so any that stays shuts the face, and limits the growth by assumption. A lack of deposition by the precursor alone, or a window's upper end, is therefore no sign that it's stable. In the other limit, if its carbon can also become graphite with no barrier, which may be too easy, the precursor alone still stops up to 650 °C in rev-vdW-DF2. Other residues, or fragments that don't reach bare C, can still shut the face, so that is no sign of stability either. Near or below the simulated amounts of O*, DFT's layers rebuild the face or react, so their saturation is unsure, and a real face may go on reacting.", "rev-vdW-DF2": 323.0, "r²SCAN+rVV10": 323.0, "optB88-vdW": 323.0, "RPBE": 323.0}, {"member": "θ-CuAl₂(001)", "note": "Perhaps lower in rev-vdW-DF2, r²SCAN+rVV10, optB88-vdW and RPBE. As the precursor lands, a ligand already lets go of much of its hold on the metal, so its binding includes that, and its first barriers aren't those of the whole molecule. Whether a search finds such a form is partly chance, and can make similar precursors' binding differ by over 2 eV. The precursor's carbon has no sink in the model's main runs, so any that stays shuts the face, and limits the growth by assumption. A lack of deposition by the precursor alone, or a window's upper end, is therefore no sign that it's stable. In the other limit, if its carbon can also become graphite with no barrier, which may be too easy, the precursor alone still stops up to 650 °C in rev-vdW-DF2. Other residues, or fragments that don't reach bare C, can still shut the face, so that is no sign of stability either. Near or below the simulated amounts of O*, DFT's layers rebuild the face or react, so their saturation is unsure, and a real face may go on reacting.", "rev-vdW-DF2": 323.0, "r²SCAN+rVV10": 323.0, "optB88-vdW": 323.0, "RPBE": 323.0}, {"member": "θ-CuAl₂(101)", "note": "Perhaps lower in rev-vdW-DF2, r²SCAN+rVV10 and optB88-vdW. Any metal from the precursor by itself grows at this compound face's rates, though it would soon cover the face, so such growth may be false. As the precursor lands, a ligand already lets go of much of its hold on the metal, so its binding includes that, and its first barriers aren't those of the whole molecule. Whether a search finds such a form is partly chance, and can make similar precursors' binding differ by over 2 eV. The precursor's carbon has no sink in the model's main runs, so any that stays shuts the face, and limits the growth by assumption. A lack of deposition by the precursor alone, or a window's upper end, is therefore no sign that it's stable. In the other limit, if its carbon can also become graphite with no barrier, which may be too easy, the precursor alone still stops up to 650 °C in rev-vdW-DF2. Other residues, or fragments that don't reach bare C, can still shut the face, so that is no sign of stability either. Near or below the simulated amounts of Cu* and O*, DFT's layers rebuild the face or react, so their saturation is unsure, and a real face may go on reacting.", "rev-vdW-DF2": 323.0, "r²SCAN+rVV10": 323.0, "optB88-vdW": 323.0, "RPBE": 373.0}], "agreement": {"margin": 25.0, "all methods but RPBE": {"on_each_member's_sign": {"agree": 3, "disagree": 0}, "on_each_pair's_order": {"agree": 0, "disagree": 0, "too_close_to_tell": 3}}, "all methods": {"on_each_member's_sign": {"agree": 3, "disagree": 0}, "on_each_pair's_order": {"agree": 0, "disagree": 0, "too_close_to_tell": 3}}, "r²SCAN+rVV10 against rev-vdW-DF2": {"on_each_member's_sign": {"agree": 3, "disagree": 0}, "on_each_pair's_order": {"agree": 0, "disagree": 0, "too_close_to_tell": 3}, "mean_difference": 0.0, "mean_absolute_difference_as_percent_of_the_mean_size": 0.0, "mean_absolute_difference_in_changes_between_members_as_percent_of_their_mean_size": null}, "optB88-vdW against rev-vdW-DF2": {"on_each_member's_sign": {"agree": 3, "disagree": 0}, "on_each_pair's_order": {"agree": 0, "disagree": 0, "too_close_to_tell": 3}, "mean_difference": 0.0, "mean_absolute_difference_as_percent_of_the_mean_size": 0.0, "mean_absolute_difference_in_changes_between_members_as_percent_of_their_mean_size": null}, "RPBE against rev-vdW-DF2": {"on_each_member's_sign": {"agree": 3, "disagree": 0}, "on_each_pair's_order": {"agree": 0, "disagree": 0, "too_close_to_tell": 3}, "mean_difference": 16.7, "mean_absolute_difference_as_percent_of_the_mean_size": 5.2, "mean_absolute_difference_in_changes_between_members_as_percent_of_their_mean_size": null}}}, {"quantity": "the width of the film's window of self-limited growth up to 400 °C, in K (25 for each temperature in it)", "methods_and_checks": ["Our own mean-field simulations of thermal ALD on one face of the film, every 25 °C from 50 to 650 °C, with rate constants from plane-wave DFT: rev-vdW-DF2's structures and vibrations, and each functional's single points. Doses are 10 Pa of the precursor for 2 s and 100 Pa of each co-reactant for 10 s. optB88-vdW is close kin to rev-vdW-DF2, and RPBE has no dispersion, which can give a molecule a false barrier to landing. The model has only the film's own surface and buries free carbon only where a quantity says so, so it can miss the decomposition that ends a real window. It assumes that by-products never return, so that an uphill cycle can run, that a dose of Si or B limits itself, and that just one layer of a compound film can react in a cycle, and mixes freely. It also assumes that H and a co-reactant's own species don't crowd the precursor's, though in DFT's layers they do. Many windows rest on that, so a note gives rev-vdW-DF2's value with shared crowding where it differs. Each cycle has its own list of steps, whose choice can change a carbon-bearing precursor's growth hundreds of times, and decide whether there is any. A full layer can jam, since a step's products need their whole size in it, which can give a false lack of growth. Growth can be very sensitive to those sizes: making one residue 7% smaller cut one cycle's a hundredfold, and giving fragments that differ only in H their own sizes, in place of one, moved some onsets by over 200 K, in several functionals alike. Growth counts as the film's where it's near its composition, the precursor doesn't go on depositing with its residues, and no one foreign solid stays favoured, with over one atom a nm² of its foreign elements on the face, through all the doses (in unlimited growth, the precursor's) of the last cycle, or of most of the last ones where they swing. One usually is after some dose, so a real film may be impure. Growth doesn't count as self-limited where a longer dose of the precursor, or of a co-reactant with Al or Zn, was found to raise the deposit steeply, to several layers. All four functionals put every checked deposition from a halide, a carbonyl or RuO4 too far uphill, by about half of its enthalpy's mean size, so a lack of growth, or etching, may be false even where they agree. This model missed our pass mark against published processes (70% of each outcome right, and temperatures within 50 K, better than guessing their median and 75% in order). So did an earlier version, whose cases guided its changes. It ran at its own doses, on flat faces, and is fitted to no case, but wasn't built blind to any. Growth counted, self-limited or not, at any temperature that the paper tried, unless one foreign solid stayed favoured. The figures are rev-vdW-DF2's. Its new cases are too few for a pass. Of 6 processes that grew the metal, it grew it in 3, but all of those are just old cases with one more dose. In 6 that grew an oxide or a nitride, it grew no metal, but nothing else either. For 7 precursors, its temperatures of decomposition were a mean 219 K from the published ones (42% of the absolute temperature; +162 K with its sign), or 120 K (23%; +40 K) if their carbon can become graphite, against 85 K for guessing their median. Many of the published ones are only upper bounds, and one is disputed. On the old cases, which are no test of the changes, it grew the metal in 19 of the 24 that did (RPBE in 4, and rev-vdW-DF2 in 2 if every adsorbate crowds every other), and wrongly in 3 of the 11 that didn't. It was off by 78 K (16%; +58 K) in 18 lowest reported temperatures of growth, against 47 K for guessing, and by 267 K (50%; +255 K) in 8 of decomposition, or 126 K (24%; +37 K) with graphite, against 86 K. Temperatures outside 50 to 650 °C count as those ends, and without graphite 9 of the 15 precursors didn't decompose below 650 °C. Most of the processes that grew the metal burn the ligands of Ru, Rh or Ir, and none confirms the model's growth from a chloride, or of a silicide or an aluminide. The model also missed our pass mark on published processes for Co, Cu, Ni, Pt, W and four nitrides, with no silicide or aluminide among them. They were listed beforehand, but the model was then changed after runs on closely related cycles, and a few weren't calculated. In rev-vdW-DF2 it grew the metal in 13 of 15 that did (7 if every adsorbate crowds every other, and 4 in RPBE), though two of those were only a Cu precursor's own decomposition. The count stayed at 13 until more of nitrogen's steps were added, which made it 14, but that came after these results had been seen, so the gain is no test. It grew the metal in just 2 of 12 more that had been set aside as poorer tests. It grew a conducting nitride in 2 of 10 that did, and only from 450 °C. Of 28 that gave an oxide, another nitride or nothing, it wrongly grew the conductor in 11 (4 with that crowding), and nothing in 14. With O₂ or O₃ as the only co-reactant, all 12 processes of Co, Cu, Ni and W really gave oxides, but it gave the metal in 7. It was off by a mean 122 K (23% of the absolute temperature; +89 K with its sign) in 11 lowest reported temperatures of growth, most of all on the nitrides, against 79 K for guessing their median. In 11 temperatures of decomposition, many only bounds and none on Cu or Ni, it was off by 264 K (51%; +264 K), or 135 K (26%; +84 K) with graphite, against 66 K. Those figures count as 650 °C the 2 that didn't grow below that, and the 7 that didn't decompose (1 with graphite)."], "members": [{"member": "η₂-CuAl(001)", "note": "Any metal from the precursor by itself grows at this compound face's rates, though it would soon cover the face, so such growth may be false. As the precursor lands, a ligand already lets go of much of its hold on the metal, so its binding includes that, and its first barriers aren't those of the whole molecule. Whether a search finds such a form is partly chance, and can make similar precursors' binding differ by over 2 eV. The precursor's carbon has no sink in the model's main runs, so any that stays shuts the face, and limits the growth by assumption. A lack of deposition by the precursor alone, or a window's upper end, is therefore no sign that it's stable. In the other limit, if its carbon can also become graphite with no barrier, which may be too easy, the precursor alone still stops up to 650 °C in rev-vdW-DF2. Other residues, or fragments that don't reach bare C, can still shut the face, so that is no sign of stability either. Near or below the simulated amounts of O*, DFT's layers rebuild the face or react, so their saturation is unsure, and a real face may go on reacting.", "rev-vdW-DF2": 0.0, "r²SCAN+rVV10": 0.0, "optB88-vdW": 0.0, "RPBE": 0.0}, {"member": "θ-CuAl₂(001)", "note": "As the precursor lands, a ligand already lets go of much of its hold on the metal, so its binding includes that, and its first barriers aren't those of the whole molecule. Whether a search finds such a form is partly chance, and can make similar precursors' binding differ by over 2 eV. The precursor's carbon has no sink in the model's main runs, so any that stays shuts the face, and limits the growth by assumption. A lack of deposition by the precursor alone, or a window's upper end, is therefore no sign that it's stable. In the other limit, if its carbon can also become graphite with no barrier, which may be too easy, the precursor alone still stops up to 650 °C in rev-vdW-DF2. Other residues, or fragments that don't reach bare C, can still shut the face, so that is no sign of stability either. Near or below the simulated amounts of O*, DFT's layers rebuild the face or react, so their saturation is unsure, and a real face may go on reacting.", "rev-vdW-DF2": 0.0, "r²SCAN+rVV10": 0.0, "optB88-vdW": 0.0, "RPBE": 0.0}, {"member": "θ-CuAl₂(101)", "note": "Any metal from the precursor by itself grows at this compound face's rates, though it would soon cover the face, so such growth may be false. As the precursor lands, a ligand already lets go of much of its hold on the metal, so its binding includes that, and its first barriers aren't those of the whole molecule. Whether a search finds such a form is partly chance, and can make similar precursors' binding differ by over 2 eV. The precursor's carbon has no sink in the model's main runs, so any that stays shuts the face, and limits the growth by assumption. A lack of deposition by the precursor alone, or a window's upper end, is therefore no sign that it's stable. In the other limit, if its carbon can also become graphite with no barrier, which may be too easy, the precursor alone still stops up to 650 °C in rev-vdW-DF2. Other residues, or fragments that don't reach bare C, can still shut the face, so that is no sign of stability either. At 200 °C in r²SCAN+rVV10, where no growth is given, Cu starts to deposit within 200 more cycles, though perhaps not as the pure film. A functional was run so long at one temperature at most, so growth may start late at others too. At 225 to 275 °C in r²SCAN+rVV10; 325 °C in optB88-vdW; 300 to 375 °C in RPBE the cycles don't settle, but swing, and their mean is given. Such swings need the model's uniform layer, and may not be real. Near or below the simulated amounts of Cu* and O*, DFT's layers rebuild the face or react, so their saturation is unsure, and a real face may go on reacting.", "rev-vdW-DF2": 0.0, "r²SCAN+rVV10": 0.0, "optB88-vdW": 0.0, "RPBE": 0.0}], "agreement": {"margin": 25.0, "all methods but RPBE": {"on_each_member's_sign": {"agree": 0, "disagree": 0, "too_close_to_tell": 3}, "on_each_pair's_order": {"agree": 0, "disagree": 0, "too_close_to_tell": 3}}, "all methods": {"on_each_member's_sign": {"agree": 0, "disagree": 0, "too_close_to_tell": 3}, "on_each_pair's_order": {"agree": 0, "disagree": 0, "too_close_to_tell": 3}}, "r²SCAN+rVV10 against rev-vdW-DF2": {"on_each_member's_sign": {"agree": 0, "disagree": 0, "too_close_to_tell": 3}, "on_each_pair's_order": {"agree": 0, "disagree": 0, "too_close_to_tell": 3}, "mean_difference": 0.0, "mean_absolute_difference_as_percent_of_the_mean_size": null, "mean_absolute_difference_in_changes_between_members_as_percent_of_their_mean_size": null}, "optB88-vdW against rev-vdW-DF2": {"on_each_member's_sign": {"agree": 0, "disagree": 0, "too_close_to_tell": 3}, "on_each_pair's_order": {"agree": 0, "disagree": 0, "too_close_to_tell": 3}, "mean_difference": 0.0, "mean_absolute_difference_as_percent_of_the_mean_size": null, "mean_absolute_difference_in_changes_between_members_as_percent_of_their_mean_size": null}, "RPBE against rev-vdW-DF2": {"on_each_member's_sign": {"agree": 0, "disagree": 0, "too_close_to_tell": 3}, "on_each_pair's_order": {"agree": 0, "disagree": 0, "too_close_to_tell": 3}, "mean_difference": 0.0, "mean_absolute_difference_as_percent_of_the_mean_size": null, "mean_absolute_difference_in_changes_between_members_as_percent_of_their_mean_size": null}}}]}